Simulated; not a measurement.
{"material": "Pm-3m LaPd₃(111) on R-3m RbLuO₂(0001)", "family": "metals on semiconductors and insulators", "design": {"substrate": "RbLuO2", "film": "LaPd3", "fit": 1}, "method": "One abrupt interface between two stoichiometric slabs in vacuum, at 0 K, with the film strained to the substrate. Indices are on the axes of each space group's standard setting. Each crystal was relaxed beforehand in r²SCAN+rVV10 in VASP. The learned potential PET-MAD ranked its faces and endings, and with D3 chose the arrangement, and but for magnetic metals and some other magnets set the film's thinning and inner displacements and each slab's far face, which DFT holds as they are. r²SCAN+rVV10 in our DFT code (PAW, 480 eV, dipole correction) relaxed up to 6 Å on each side of the interface, and the same atoms of each slab alone, for up to three pairs of endings. The values are those of the pair with the highest work of separation less the cost of its two cuts, which is the potential's less what the bare slabs gain in DFT. Band edges are those of the unstrained bulk crystals in HSE06, plus any spin–orbit shift from r²SCAN in VASP, lined up by the atoms' potentials in each slab's middle, and followed to the interface along any field there.", "check_against_measurements": {"summary": "The barriers were compared with published measurements on 249 pairs, whatever face was measured and with a pair's two barriers related by its measured gap, and were 0.45 eV off for electrons and 0.53 for holes (root mean square), with the largest misses on wide gaps. Their differences between two substrates under one metal beat predicting none, though for electrons only narrowly without the gaps of over 5 eV, but those between two metals on one substrate didn't: they were 0.44 eV off against 0.38, though 70% of those measured at 0.2 eV or more had the right sign. The works were compared with those of 62 pairs, mostly from liquid drops on ceramics or glass and then raised by 28% (the median by which the solid metals' calculated surface energies exceed their liquids' measured surface tensions), and were 0.76 J/m² too high on average, most of all on nitrides, SiC and diamond, and their differences were worse than predicting none (1.04 against 0.54 J/m²). The dipole is unchecked. Where two metals' barriers were calculated to differ by 0.65 eV or more, the measured difference was typically a third of that, so a ranking of metals is the calculation's, and may not hold in real contacts. The 25 electron barriers that were calculated at 0.6 eV or less, with 1.5 eV or more for holes, were 0.5 eV too low on average. About a fifth of the library was added after this comparison: most of its magnets, ordered alloys and semimetals, every crystal of over 24 atoms, and those with Pr, Nd or a noble gas. Eleven electron barriers with those metals, seven of them Cr's, were then 0.77 eV off, or 0.43 without Cr on BN, which was 2.2 eV too low. Three more were stopped unfinished.", "properties": {"electron barrier": {"bar": "missed, with an error in a change of substrate of 0.63 eV, against a bar of 0.40 and 1.31 for predicting no change", "least_change_taken_as_resolved": "0.65 eV"}, "hole barrier": {"bar": "missed, with an error in a change of substrate of 0.80 eV, against a bar of 0.40 and 1.71 for predicting no change", "least_change_taken_as_resolved": "0.8 eV"}}, "failed": {"a barrier's change between two metals on one substrate": "an error of 0.44 eV, against a bar of 0.40 and 0.38 for predicting no change", "work of separation": "an error in a change of 1.04 J/m², against a bar of 0.45 and 0.54 for predicting no change"}}, "known_limit": "Against measurements of liquid metals on crystals with a gap, this method's works of separation did worse than predicting no change. They are those of ideal, clean faces, and can be many times the measured ones, above all on diamond, SiC and nitrides. Where our DFT code holds a lanthanide's 4f shell in the core, it uses pslibrary's PAW files with an added f projector. That projector was set by agreement with VASP, so a repeat in VASP isn't wholly independent.", "warnings": ["The 4f electrons of Lu are held in the core, as for a trivalent atom, by pslibrary's PAW files with an added f projector that was set by agreement with VASP.", "Nothing tests how far the two crystals would react in time, or whether this interface could be grown. Other faces, endings or oxygen contents can give very different values."], "caution": "Some of these results are doubtful; see the notes after them.", "substrate": {"formula": "RbLuO2", "space_group": "R-3m", "lattice_lengths_A": [3.366, 3.366, 19.334], "face": "(0001)", "cells_in_the_ending": 2, "outer_planes_before_relaxing": "Rb, O₂ at 2.1 Å", "on_the_relaxed_bare_face": "each element's outermost atom lies at a depth of 0.0 Å for Rb, 1.8 Å for O and 2.9 Å for Lu", "hse06_gap_eV": 5.17, "r2scan_rvv10_gap_without_spin_orbit_coupling_eV": 4.17, "spin_orbit_coupling_included": true, "bare_ionisation_energy_eV": 2.08, "bare_electron_affinity_eV": -3.09}, "film": {"formula": "LaPd3", "space_group": "Pm-3m", "lattice_lengths_A": [4.184, 4.184, 4.184], "face": "(111)", "cells_in_the_ending": 1, "outer_planes_before_relaxing": "LaPd₃, LaPd₃ at 2.4 Å", "on_the_relaxed_bare_face": "each element's outermost atom lies at a depth of 0.0 Å for La and 0.3 Å for Pd", "note": "The lattice lengths are the unstrained crystal's, and the bare levels the strained film's.", "bare_work_function_eV": 3.62}, "fit": "2 cells of LaPd₃(111) on 6 of RbLuO₂(0001), with [10-1] along [1-100], in 58.9 Å² and 112 atoms; the film is strained by −1.5% and −1.5% in the plane and +1.5% along its normal", "values": {"electron_barrier_eV": 4.41, "hole_barrier_eV": 0.76, "work_of_separation_J_per_m2": 0.46, "shortest_distance_across_A": 3.43, "interface_dipole_eV": 2.3}, "standard_errors": {}, "definitions": {"electron_barrier_eV": "The substrate's conduction edge less the Fermi level.", "hole_barrier_eV": "The Fermi level less the substrate's valence edge.", "work_of_separation_J_per_m2": "The energy to part the interface into two relaxed slabs, with the film still strained.", "shortest_distance_across_A": "The shortest distance between an atom of the substrate and one of the film.", "interface_dipole_eV": "How far joining raises the film's levels against the substrate's, from where a common vacuum level puts them."}, "search": ["the learned potential PET-MAD, with D3's dispersion, relaxed 32 placings, and has a work of separation of 0.75 J/m² for this one", "RbLuO₂(0001) is made neutral by a partly filled outer plane, and ends, before relaxing and in 2 cells of its face, in Rb, O₂ at 2.1 Å", "LaPd₃ ends, before relaxing and in one cell of its face, in LaPd₃, LaPd₃ at 2.4 Å"], "other_endings": [], "bonding": "shortest distance across 3.43 Å (Pd–Rb, the film's atom first); contacts within 1.17 times their covalent radii and 0.7 Å of both atoms' shortest: Pd–Rb 11.9 per nm² at 3.43–3.88 Å", "structure": {"cell_A": [[-5.05, -2.915, 0.0], [5.05, -8.746, 0.0], [0.0, 0.0, 46.08]], "symbols": "Rb O O Lu Lu O O Rb Rb O O Lu Lu O O Rb Rb O O Lu Lu O O Rb Rb O O Lu Lu O O Rb Rb O O Lu Lu O O Rb Rb O O Lu Lu O O Rb Rb O O Lu Lu O O Rb Rb O O Lu Lu O O Rb Rb O O Lu Lu O O Rb La Pd Pd Pd La Pd Pd Pd La Pd Pd Pd La Pd Pd Pd La Pd Pd Pd La Pd Pd Pd La Pd Pd Pd La Pd Pd Pd La Pd Pd Pd La Pd Pd Pd", "substrate_atoms": 72, "positions_from_the_learned_potential_A": [[-0.09, -5.89, 6.92], [-1.65, -6.78, 8.88], [1.63, -6.83, 8.8], [1.69, -4.85, 9.88], [-0.02, -7.78, 9.98], [0.02, -5.82, 11.11], [3.34, -5.85, 11.07], [1.68, -6.8, 13.16], [-1.68, -6.8, 13.16], [-0.0, -7.77, 15.27], [1.68, -4.86, 15.27], [-1.68, -8.75, 16.38], [-0.0, -5.83, 16.38], [1.68, -6.8, 17.49], [-1.68, -6.8, 17.49], [1.68, -4.86, 19.6], [-0.0, -7.77, 19.6], [-0.01, -5.84, 21.62], [-1.67, -8.74, 21.64], [-1.69, -6.81, 22.86], [1.69, -6.8, 22.79], [1.65, -4.87, 23.85], [0.04, -7.75, 23.91], [0.04, -5.63, 25.92], [-1.78, -2.97, 6.92], [-3.33, -3.86, 8.88], [-0.05, -3.92, 8.8], [0.01, -1.94, 9.88], [-1.7, -4.87, 9.98], [-1.67, -2.91, 11.11], [1.66, -2.93, 11.07], [0.0, -3.89, 13.16], [-3.37, -3.89, 13.16], [-1.68, -4.86, 15.27], [0.0, -1.94, 15.27], [-3.37, -5.83, 16.38], [-1.68, -2.92, 16.38], [0.0, -3.89, 17.49], [-3.37, -3.89, 17.49], [0.0, -1.94, 19.6], [-1.68, -4.86, 19.6], [-1.68, -2.92, 21.58], [-3.35, -5.84, 21.6], [-3.36, -3.88, 22.72], [0.0, -3.88, 22.8], [0.02, -1.94, 23.8], [-1.69, -4.84, 23.88], [-3.69, -4.1, 25.95], [1.59, -8.8, 6.92], [0.04, -9.7, 8.88], [3.31, -9.75, 8.8], [3.37, -7.77, 9.88], [1.67, -10.7, 9.98], [1.7, -8.74, 11.11], [5.02, -8.76, 11.07], [3.37, -9.72, 13.16], [-0.0, -9.72, 13.16], [1.68, -10.69, 15.27], [3.37, -7.77, 15.27], [-0.0, -11.66, 16.38], [1.68, -8.75, 16.38], [3.37, -9.72, 17.49], [-0.0, -9.72, 17.49], [3.37, -7.77, 19.6], [1.68, -10.69, 19.6], [1.67, -8.75, 21.62], [0.0, -11.65, 21.6], [-0.01, -9.72, 22.86], [-1.67, -0.98, 22.8], [3.35, -7.81, 23.85], [-3.36, -1.97, 23.87], [1.86, -8.84, 25.89], [2.01, -8.65, 39.16], [-0.5, -1.35, 38.87], [-0.51, -10.13, 38.87], [-3.06, -2.82, 38.87], [-1.35, -2.83, 36.51], [1.19, -10.09, 36.54], [-3.86, -4.31, 36.54], [3.66, -8.66, 36.54], [-4.72, -2.83, 34.09], [2.85, -7.2, 34.09], [-2.2, -1.37, 34.09], [0.33, -8.66, 34.09], [2.01, -8.66, 31.63], [-0.53, -1.39, 31.67], [-0.53, -10.09, 31.65], [-3.01, -2.82, 31.67], [-1.35, -2.81, 29.16], [1.15, -10.14, 29.25], [1.14, -7.17, 29.25], [3.73, -8.65, 29.24], [-3.04, -5.73, 39.16], [-0.5, -7.18, 38.87], [-0.51, -4.3, 38.87], [1.99, -5.74, 38.87], [-1.35, -8.66, 36.51], [1.19, -4.26, 36.54], [1.18, -7.23, 36.54], [-1.39, -5.74, 36.54], [0.33, -5.75, 34.09], [-2.2, -4.29, 34.09], [-2.2, -7.2, 34.09], [0.33, -2.83, 34.09], [-3.03, -5.75, 31.65], [-0.53, -7.22, 31.65], [-0.52, -4.27, 31.65], [2.04, -5.74, 31.65], [-1.37, -8.65, 29.09], [1.15, -4.29, 29.24], [-3.9, -4.25, 29.3], [-1.35, -5.73, 29.25]], "relaxed_positions_A": [[-0.09, -5.89, 6.92], [-1.65, -6.78, 8.88], [1.63, -6.83, 8.8], [1.69, -4.85, 9.88], [-0.02, -7.78, 9.98], [0.02, -5.82, 11.11], [3.34, -5.85, 11.07], [1.68, -6.8, 13.16], [-1.68, -6.8, 13.16], [0.0, -7.77, 15.27], [1.68, -4.86, 15.27], [-1.68, -8.75, 16.38], [0.0, -5.83, 16.38], [1.68, -6.8, 17.49], [-1.68, -6.8, 17.49], [1.68, -4.86, 19.6], [0.0, -7.77, 19.6], [-0.02, -5.84, 21.7], [-1.67, -8.74, 21.73], [-1.7, -6.81, 22.89], [1.68, -6.8, 22.81], [1.64, -4.87, 23.87], [0.04, -7.75, 23.95], [0.05, -5.64, 25.87], [-1.78, -2.97, 6.92], [-3.33, -3.86, 8.88], [-0.05, -3.92, 8.8], [0.01, -1.94, 9.88], [-1.7, -4.87, 9.98], [-1.67, -2.91, 11.11], [1.66, -2.93, 11.07], [0.0, -3.89, 13.16], [-3.37, -3.89, 13.16], [-1.68, -4.86, 15.27], [0.0, -1.94, 15.27], [-3.37, -5.83, 16.38], [-1.68, -2.92, 16.38], [0.0, -3.89, 17.49], [-3.37, -3.89, 17.49], [0.0, -1.94, 19.6], [-1.68, -4.86, 19.6], [-1.68, -2.92, 21.66], [-3.35, -5.84, 21.69], [-3.35, -3.88, 22.73], [-0.0, -3.87, 22.82], [0.02, -1.93, 23.83], [-1.7, -4.84, 23.9], [-3.66, -4.05, 25.88], [1.59, -8.8, 6.92], [0.04, -9.7, 8.88], [3.31, -9.75, 8.8], [3.37, -7.77, 9.88], [1.67, -10.7, 9.98], [1.7, -8.74, 11.11], [5.02, -8.76, 11.07], [3.37, -9.72, 13.16], [0.0, -9.72, 13.16], [1.68, -10.69, 15.27], [3.37, -7.77, 15.27], [0.0, -11.66, 16.38], [1.68, -8.75, 16.38], [3.37, -9.72, 17.49], [0.0, -9.72, 17.49], [3.37, -7.77, 19.6], [1.68, -10.69, 19.6], [1.67, -8.76, 21.7], [-0.0, -11.65, 21.68], [-0.02, -9.73, 22.89], [-1.67, -0.98, 22.82], [3.34, -7.81, 23.87], [-3.36, -1.97, 23.89], [1.88, -8.82, 25.85], [2.0, -8.64, 39.14], [-0.51, -1.34, 38.85], [-0.51, -10.12, 38.85], [-3.06, -2.81, 38.85], [-1.36, -2.81, 36.49], [1.18, -10.07, 36.52], [-3.87, -4.3, 36.52], [3.66, -8.64, 36.52], [-4.73, -2.82, 34.07], [2.85, -7.19, 34.07], [-2.2, -1.36, 34.07], [0.32, -8.65, 34.07], [2.01, -8.65, 31.63], [-0.52, -1.37, 31.64], [-0.53, -10.09, 31.62], [-3.02, -2.82, 31.64], [-1.34, -2.81, 29.11], [1.15, -10.14, 29.27], [1.14, -7.17, 29.26], [3.72, -8.65, 29.26], [-3.05, -5.72, 39.14], [-0.51, -7.17, 38.85], [-0.51, -4.28, 38.85], [1.99, -5.73, 38.85], [-1.36, -8.65, 36.49], [1.18, -4.24, 36.52], [1.18, -7.22, 36.52], [-1.39, -5.73, 36.52], [0.32, -5.73, 34.07], [-2.2, -4.28, 34.07], [-2.2, -7.19, 34.07], [0.32, -2.82, 34.07], [-3.03, -5.75, 31.64], [-0.53, -7.21, 31.61], [-0.52, -4.27, 31.63], [2.03, -5.74, 31.61], [-1.37, -8.66, 29.01], [1.16, -4.3, 29.26], [-3.89, -4.25, 29.29], [-1.34, -5.74, 29.26]], "largest_force_eV_per_A": 0.044}, "notes_on_the_results": {"warnings": ["Alone, the slab of RbLuO₂ carries a field, by which its bare levels were moved 0.15 eV.", "Alone, the slab of RbLuO₂ has states deep in its gap, as a face that isn't fully reconstructed does. Its bare levels, the dipole and the work may therefore be far from a real surface's, and so may the line-up where the crystals hardly bond.", "The joined cell has rearranged, moving an atom of Rb in RbLuO₂ by 2.3 Å, and another search could end elsewhere.", "Alone, the slab of RbLuO₂ has rearranged, moving an atom of Rb by 2.2 Å, much as in the joined cell. Its bare levels are that slab's, and the work is measured against it."]}, "run_times": ["structure search with the learned potential PET-MAD and D3 (112 atoms): 231 s on 16 vCPUs (AMD EPYC).", "r²SCAN+rVV10 potentials and edges of a bulk crystal in our DFT code (4 atoms): 2 s on 16 vCPUs (AMD EPYC).", "HSE06 band edges of a bulk crystal in our DFT code (4 atoms): 14 s on 16 vCPUs (AMD EPYC).", "r²SCAN+rVV10 relaxation of a slab in our DFT code, 2 runs (72 to 112 atoms): 805 to 2,686 s each on 16 vCPUs (Intel Xeon).", "r²SCAN+rVV10 single point of a slab in our DFT code, 2 runs (72 to 112 atoms): 225 to 3,080 s each on 16 vCPUs (AMD EPYC, Intel Xeon).", "r²SCAN+rVV10 relaxation of a slab in our DFT code (40 atoms): 102 s on 16 vCPUs (Intel Xeon).", "r²SCAN+rVV10 single point of a slab in our DFT code (40 atoms): 80 s on 16 vCPUs (Intel Xeon)."]}